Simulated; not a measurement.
{"formula": "La5Pt4AuAl15", "space_group": "I4mm", "property": "orbital make-up of the electronic states", "method": {"name": "r²SCAN, with Löwdin's projections of the states", "program": "our DFT code", "known_error": "In our tests on 61 crystals, our DFT code and VASP agreed within 0.05 eV on a centre and 1 point on a share nine times in ten, but another choice of orbitals often changes a share by 10 to 60% of itself, and typically moves a centre by 0.1 eV, or by 0.3 for an early metal's d and 0.7 for a metal's p."}, "notes": ["Our DFT code projects the states on free atoms' orbitals, made orthogonal by Löwdin's method, and our own script averages over energy, so counts and shares are approximate.", "A shell's centre is the mean energy of the middle 80% of its filled states, over all its element's atoms, and its marks are the means around their 10% and 90% points. Its count includes its share of the bonds, so a formally empty shell has one too.", "Energies are from the Fermi level, and states are counted down to −12 eV, or −17 for La 5d and Al 3p. A shell may have gaps between its marks, so its centre is a mean and needn't be a level. Weight in a distant band can pull a mark far out, and the centre too.", "Densities of states are of both spins, and are converged to about 5%, except beside narrow peaks and in dips. Those at the Fermi level are averaged over about 0.1 eV, so beside a steep edge they take in its tail.", "The rest of the states lies in shells that aren't named, such as most elements' outer s, or in no orbital, as between the atoms. Most metals' empty p shells aren't projected on, so their neighbours' counts and shares take in part of that weight.", "The d shell of La is wide enough to take in part of the neighbours' states, so its weight in the filled states and at the Fermi level can be too high.", "The f shell of La is empty in the free atom, so its count is mixed in from other states, and its weight in the filled states and at the Fermi level depends much on the projection.", "These states are calculated without spin–orbit coupling, which would split Au 5d and Pt 5d."], "values": {"filled_shells": {"La 5d": {"electrons_per_atom": 2.2, "centre_eV": -2.13, "lower_mark_eV": -6.0, "upper_mark_eV": -0.3}, "La 4f": {"electrons_per_atom": 0.1, "centre_eV": -1.63, "lower_mark_eV": -4.7, "upper_mark_eV": -0.2}, "Pt 5d": {"electrons_per_atom": 9.0, "centre_eV": -3.81, "lower_mark_eV": -5.0, "upper_mark_eV": -2.2}, "Au 5d": {"electrons_per_atom": 9.5, "centre_eV": -5.68, "lower_mark_eV": -6.5, "upper_mark_eV": -4.4}, "Al 3p": {"electrons_per_atom": 2.2, "centre_eV": -2.99, "lower_mark_eV": -7.3, "upper_mark_eV": -0.5}}, "states_at_the_fermi_level_per_eV_per_atom": 0.44, "mean_states_per_eV_per_atom_in_ranges_from_the_fermi_level": {"−1.5 to 0 eV": 0.58, "−0.3 to 0 eV": 0.5, "0 to 0.3 eV": 0.37, "0 to 1.5 eV": 0.32}, "shares_at_the_fermi_level_percent": {"Al 3p": 43, "La 5d": 35, "Pt 5d": 7, "La 4f": 4, "Au 5d": 1, "the rest": 11}, "states_at_the_fermi_level_per_eV_per_atom_of_its_element": {"La 5d": 0.77, "La 4f": 0.084, "Pt 5d": 0.19, "Au 5d": 0.058, "Al 3p": 0.31}}, "structure": {"cell": {"a": 4.362, "c": 53.88}, "sites": [["La", "2a", 0, 0, 0], ["La", "2a", 0, 0, 0.1988], ["La", "2a", 0, 0, 0.3979], ["La", "2a", 0, 0, 0.5994], ["La", "2a", 0, 0, 0.7987], ["Pt", "2a", 0, 0, 0.0712], ["Pt", "2a", 0, 0, 0.2704], ["Pt", "2a", 0, 0, 0.6709], ["Pt", "2a", 0, 0, 0.8701], ["Au", "2a", 0, 0, 0.4714], ["Al", "2a", 0, 0, 0.1169], ["Al", "2a", 0, 0, 0.3161], ["Al", "2a", 0, 0, 0.5182], ["Al", "2a", 0, 0, 0.7166], ["Al", "2a", 0, 0, 0.9157], ["Al", "4b", 0, 0.5, 0.0486], ["Al", "4b", 0, 0.5, 0.1482], ["Al", "4b", 0, 0.5, 0.2478], ["Al", "4b", 0, 0.5, 0.3474], ["Al", "4b", 0, 0.5, 0.4466]], "relaxed_in": "r²SCAN", "starting_structure": "a guess, made by putting other elements into another crystal's structure, and relaxing or resizing it with learned potentials"}, "ground_state": {"method": "r²SCAN", "program": "our DFT code", "energy_above_hull_meV_per_atom": 0, "magnetic_order": "none"}, "notes_on_the_results": {"notes": ["Within 1.5 eV of the Fermi level the density of states, per eV and atom and averaged over about 0.1 eV, is highest (0.70) at −0.90 eV. It stays above half of that from −2.12 to +0.18 eV, which reaches beyond those 1.5 eV. Within 1.5 eV of the Fermi level it is lowest (0.21) at +0.75 eV."]}, "run_times": {"this_property": ["Our DFT code, r²SCAN single point with density of states (25 atoms, 8×8×8 k-mesh, 15×15×15 k-mesh for the density of states): 5.9 min on 16 vCPUs (AMD EPYC)."]}}